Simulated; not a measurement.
{"series": "Competing phases: perovskite PbMO₃, stress-free", "what_changes": "M", "about": "These values are gathered from the members' own records, and the series may have further members that aren't given here. A pair of members is compared in the methods that have both. The methods disagree on it if two put it in opposite orders, each by more than any stated margin, and it's otherwise too close to tell if one is within that margin. Signs are counted likewise. A percentage is null where the mean size is within the margin. Agreement between methods doesn't show that they're right.", "quantities": [{"quantity": "the ilmenite-type phase's energy over the perovskite one's, in meV per formula unit", "methods_and_checks": ["DFT in VASP at 0 K, in small ordered cells, from structures that the learned potential PET-MAD proposed. Each functional has its own relaxations, but for HSE06, which is on the r²SCAN+rVV10 structures. For such cells it has no check against measurements."], "members": [{"member": "Hf", "r²SCAN+rVV10": 329.1, "PBEsol": 242.9, "LDA": 319.4, "HSE06": 71.0}, {"member": "Sn", "r²SCAN+rVV10": -38.4, "PBEsol": -160.2, "LDA": -46.9, "HSE06": -355.8}, {"member": "Ti", "note": "It has no value, as its own record explains."}, {"member": "Zr", "note": "The ilmenite-type cell ends in another form in the LDA than in r²SCAN+rVV10 and PBEsol, so their values are for different structures, in which some distances differ by about 0.7 Å or more, even at one volume.", "r²SCAN+rVV10": 314.1, "PBEsol": 227.5, "LDA": 282.0, "HSE06": 90.5}], "agreement": {"margin": 1.5, "all methods": {"on_each_member's_sign": {"agree": 3, "disagree": 0}, "on_each_pair's_order": {"agree": 2, "disagree": 1}}, "PBEsol against r²SCAN+rVV10": {"on_each_member's_sign": {"agree": 3, "disagree": 0}, "on_each_pair's_order": {"agree": 3, "disagree": 0}, "mean_difference": -98.2, "mean_absolute_difference_as_percent_of_the_mean_size": 43.2, "mean_absolute_difference_in_changes_between_members_as_percent_of_their_mean_size": 9.7}, "LDA against r²SCAN+rVV10": {"on_each_member's_sign": {"agree": 3, "disagree": 0}, "on_each_pair's_order": {"agree": 3, "disagree": 0}, "mean_difference": -16.8, "mean_absolute_difference_as_percent_of_the_mean_size": 7.4, "mean_absolute_difference_in_changes_between_members_as_percent_of_their_mean_size": 6.4}, "HSE06 against r²SCAN+rVV10": {"on_each_member's_sign": {"agree": 3, "disagree": 0}, "on_each_pair's_order": {"agree": 2, "disagree": 1}, "mean_difference": -266.0, "mean_absolute_difference_as_percent_of_the_mean_size": 117.2, "mean_absolute_difference_in_changes_between_members_as_percent_of_their_mean_size": 25.5}}}, {"quantity": "the 4H hexagonal phase's energy over the perovskite one's, in meV per formula unit", "methods_and_checks": ["DFT in VASP at 0 K, in small ordered cells, from structures that the learned potential PET-MAD proposed. Each functional has its own relaxations, but for HSE06, which is on the r²SCAN+rVV10 structures. For such cells it has no check against measurements."], "members": [{"member": "Hf", "r²SCAN+rVV10": 484.2, "PBEsol": 403.4, "LDA": 478.2, "HSE06": 302.6}, {"member": "Sn", "r²SCAN+rVV10": 360.8, "PBEsol": 248.6, "LDA": 328.6, "HSE06": 203.2}, {"member": "Ti", "note": "The functionals end in different forms of the perovskite cell, whose framework's bonds number 24 in r²SCAN+rVV10, 20 in PBEsol and 24 in the LDA. The 4H hexagonal cell ends in another form in PBEsol than in r²SCAN+rVV10 and the LDA, so their values are for different structures, in which some distances differ by about 0.7 Å or more, even at one volume. The functionals end in different forms of the 4H hexagonal cell, whose framework's bonds number 22 in r²SCAN+rVV10, 20 in PBEsol and 22 in the LDA.", "r²SCAN+rVV10": 328.8, "PBEsol": 261.1, "LDA": 340.0, "HSE06": 234.1}, {"member": "Zr", "r²SCAN+rVV10": 457.8, "PBEsol": 381.7, "LDA": 460.2, "HSE06": 285.6}], "agreement": {"margin": 1.5, "all methods": {"on_each_member's_sign": {"agree": 4, "disagree": 0}, "on_each_pair's_order": {"agree": 5, "disagree": 1}}, "PBEsol against r²SCAN+rVV10": {"on_each_member's_sign": {"agree": 4, "disagree": 0}, "on_each_pair's_order": {"agree": 5, "disagree": 1}, "mean_difference": -84.2, "mean_absolute_difference_as_percent_of_the_mean_size": 20.6, "mean_absolute_difference_in_changes_between_members_as_percent_of_their_mean_size": 24.5}, "LDA against r²SCAN+rVV10": {"on_each_member's_sign": {"agree": 4, "disagree": 0}, "on_each_pair's_order": {"agree": 5, "disagree": 1}, "mean_difference": -6.15, "mean_absolute_difference_as_percent_of_the_mean_size": 3.2, "mean_absolute_difference_in_changes_between_members_as_percent_of_their_mean_size": 24.6}, "HSE06 against r²SCAN+rVV10": {"on_each_member's_sign": {"agree": 4, "disagree": 0}, "on_each_pair's_order": {"agree": 5, "disagree": 1}, "mean_difference": -152.0, "mean_absolute_difference_as_percent_of_the_mean_size": 37.1, "mean_absolute_difference_in_changes_between_members_as_percent_of_their_mean_size": 48.9}}}, {"quantity": "the defect-pyrochlore phase's energy over the perovskite one's, in meV per formula unit", "methods_and_checks": ["DFT in VASP at 0 K, in small ordered cells, from structures that the learned potential PET-MAD proposed. Each functional has its own relaxations, but for HSE06, which is on the r²SCAN+rVV10 structures. For such cells it has no check against measurements."], "members": [{"member": "Hf", "r²SCAN+rVV10": 661.9, "PBEsol": 590.0, "LDA": 665.3, "HSE06": 416.2}, {"member": "Sn", "r²SCAN+rVV10": 353.3, "PBEsol": 254.2, "LDA": 328.1, "HSE06": 115.3}, {"member": "Ti", "note": "The functionals end in different forms of the perovskite cell, whose framework's bonds number 24 in r²SCAN+rVV10, 20 in PBEsol and 24 in the LDA.", "r²SCAN+rVV10": 521.7, "PBEsol": 442.9, "LDA": 521.0, "HSE06": 325.4}, {"member": "Zr", "r²SCAN+rVV10": 661.0, "PBEsol": 594.2, "LDA": 669.0, "HSE06": 424.8}], "agreement": {"margin": 1.5, "all methods": {"on_each_member's_sign": {"agree": 4, "disagree": 0}, "on_each_pair's_order": {"agree": 5, "disagree": 0, "too_close_to_tell": 1}}, "PBEsol against r²SCAN+rVV10": {"on_each_member's_sign": {"agree": 4, "disagree": 0}, "on_each_pair's_order": {"agree": 5, "disagree": 0, "too_close_to_tell": 1}, "mean_difference": -79.2, "mean_absolute_difference_as_percent_of_the_mean_size": 14.4, "mean_absolute_difference_in_changes_between_members_as_percent_of_their_mean_size": 9.7}, "LDA against r²SCAN+rVV10": {"on_each_member's_sign": {"agree": 4, "disagree": 0}, "on_each_pair's_order": {"agree": 5, "disagree": 0, "too_close_to_tell": 1}, "mean_difference": -3.63, "mean_absolute_difference_as_percent_of_the_mean_size": 1.7, "mean_absolute_difference_in_changes_between_members_as_percent_of_their_mean_size": 9.7}, "HSE06 against r²SCAN+rVV10": {"on_each_member's_sign": {"agree": 4, "disagree": 0}, "on_each_pair's_order": {"agree": 5, "disagree": 0, "too_close_to_tell": 1}, "mean_difference": -229.0, "mean_absolute_difference_as_percent_of_the_mean_size": 41.7, "mean_absolute_difference_in_changes_between_members_as_percent_of_their_mean_size": 14.1}}}]}